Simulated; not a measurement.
{"property": "migration barrier, by several methods", "host": "SiGe", "host_structure": "ordered zinc-blende", "defect": "interstitial O", "charge": 0, "unpaired_electrons": 0, "definition": "The highest point of the lowest path that was found on which the guest can travel without end in at least one direction, counted from the defect's lowest form (a form is a relaxed local minimum), at a fixed charge and spin. As for diffusion in equilibrium, the path needn't pass through that form, though a guest that starts there has to get out of it first. The guest may take a host atom's site while that atom stays beside it (within 3.3 Å for the lowest form, unless the path has a lower one, and about 4.7 Å on the way, or 0.3 Å more in the larger cell). It leaves out the energy to form the defect, and any trapping at others. That path is r²SCAN's, for travel in all three dimensions. A rough first look in r²SCAN tried the charges +2, 0 and −2, and set aside +2, for which it had no lowest form that held its carriers. This one was taken as the lowest of the rest over part of the gap. It needn't be the stable one at a given Fermi level.", "in_every_method": "The structures are r²SCAN's, in fixed supercells on the host's r²SCAN lattice, and the other methods' values are at those. A method shares the doubts of those that it builds on. There is no zero-point, thermal or spin–orbit term, and the two functionals have no added dispersion term. The values are for supercells with no spin polarisation, and a state with opposite moments on two parts of the defect can be lower.", "check_against_measurements": "The measured barriers were of guests and vacancies, mostly in silicon, all under 2.1 eV, and none of a halogen. RPA+ and CCSD(T) came no nearer than r²SCAN. The search can miss a lower form or path, which no later method would mend, and a measured barrier can include trapping or be along a harder direction.", "methods": [{"method": "r²SCAN", "program": "dft", "how": "Plane-wave PAW DFT, on the host's r²SCAN lattice, with the supercell fixed and all atoms free. Forms were relaxed from many starts and joined by climbing-image elastic bands, in r²SCAN at 420 eV, in 64 sites with 2×2×2 k-points. The search then went on from its low forms and hops in 216 sites with one mean-value k-point. In all it took 89 relaxations and 94 bands in r²SCAN. r²SCAN's barrier is from single points on the deciding structures, at 520 eV with 2×2×2 k-points. Those runs were made earlier, and aren't among the times below.", "known_error": "It missed 20 measured barriers in covalent semiconductors by 0.11 eV on average (at worst 0.75 too low).", "doubts": ["Some of these results are doubtful; see the notes after them."], "barrier_eV": 2.07, "notes_on_the_results": {"doubts": ["The final single points moved r²SCAN's barrier by -0.16 eV, so it depends on the k-points, or on which electronic state a run finds."]}}, {"method": "HSE06", "program": "dft", "how": "r²SCAN's value, plus the change from r²SCAN to HSE06 in self-consistent single points, in 64 sites at 520 eV with 2×2×2 k-points.", "known_error": "It missed 20 measured barriers in covalent semiconductors by 0.14 eV on average (at worst 0.76 too low).", "barrier_eV": 2.3}, {"method": "RPA+ on r²SCAN's orbitals", "program": "dft", "how": "r²SCAN's value, plus the change from r²SCAN to exact exchange with random-phase correlation and a local short-range correction, evaluated once on r²SCAN's orbitals. That is for the whole cell of 64 sites at 500 eV, without the cores' correlation, at the one k-point (½, ½, 0).", "known_error": "It missed 19 measured barriers in covalent semiconductors by 0.11 eV on average (at worst 0.78 too low). Another k-point moved its change by up to 0.24 eV in a test with a small gap, and by 0.03 or less in four others.", "doubts": ["Some of these results are doubtful; see the notes after them."], "barrier_eV": 2.23, "each_run_with_its_scf": ["17.1 minutes on 32 vCPUs, with 18 GiB", "15.7 minutes on 32 vCPUs, with 18 GiB"], "notes_on_the_results": {"doubts": ["r²SCAN's own value at that k-point differs by 0.38 eV from that with the cell's usual sampling, so the defect's levels disperse or its state differs."]}}, {"method": "RPA+ on HSE06's orbitals", "program": "dft", "how": "HSE06's value, plus the change from HSE06 to exact exchange with random-phase correlation and a local short-range correction, evaluated once on HSE06's orbitals. That is for the whole cell of 64 sites at 500 eV, without the cores' correlation, at the one k-point (½, ½, 0).", "known_error": "It missed 20 measured barriers in covalent semiconductors by 0.11 eV on average (at worst 0.77 too low). Other k-points moved its change by up to 0.05 eV in five hops in Si and Ge.", "doubts": ["Some of these results are doubtful; see the notes after them."], "barrier_eV": 2.27, "each_run_with_its_scf": ["20.6 minutes on 32 vCPUs, with 23 GiB", "19.8 minutes on 32 vCPUs, with 24 GiB"], "notes_on_the_results": {"doubts": ["HSE06's own value at that k-point differs by 0.45 eV from that with the cell's usual sampling, so the defect's levels disperse or its state differs.", "The program warned of gap_may_close, as given below."]}}, {"method": "CCSD(T) embedded in RPA+", "program": "dft", "how": "The value in RPA+ on HSE06's orbitals, plus the change when coupled cluster with singles, doubles and perturbative triples replaces it for 42 electrons on and around 1 O, 4 Si and 2 Ge, in the same cell and at the same k-point. It keeps about 8 to 11 virtual natural orbitals for each occupied one, with an MP2 correction for more. The rest of the crystal stays in RPA+.", "known_error": "It missed 20 measured barriers in covalent semiconductors by 0.11 eV on average (at worst 0.73 too low). A larger region or more virtual orbitals moved it by up to 0.03 eV in five simple closed-shell hops.", "doubts": ["Some of these results are doubtful; see the notes after them."], "barrier_eV": 2.15, "each_run_with_its_scf_and_rpa": ["36.3 minutes on 32 vCPUs, with 34 GiB", "39.6 minutes on 32 vCPUs, with 34 GiB"], "notes_on_the_results": {"doubts": ["The region's orbitals weren't clearly set apart from the rest in both structures, so the two regions may not be alike.", "The program warned of embedding_orbital_count_uncertain and gap_may_close, as given below."]}}], "warnings_in_those_runs": {"gap_may_close": "In an SCF for embedding: The band gap may be spurious or overestimated because this calculation uses exact exchange with too few k-points.", "correlation_precision": "With these settings, the correlated method runs partly below double precision.", "embedding_orbital_count_uncertain": "The ccsd_t region doesn't have a well-defined number of occupied orbitals, so its energy can jump between runs."}, "structures": {"about": "r²SCAN's places in the smaller cell, in Å, of the atoms near the change, at the minimum and then at the saddle, where like atoms are paired by nearness. The saddle needn't lie beside the minimum, so the arrows needn't show a single hop, and an atom's periodic image may be nearer to the guest than the place that is shown. A star marks CCSD(T)'s region.", "unit_cell_ang": [[5.545, 0.0, 0.0], [0.0, 5.545, 0.0], [0.0, 0.0, 5.545]], "supercell_ang": [[0.0, 0.0, 11.09], [11.09, 0.0, 0.0], [0.0, 11.09, 0.0]], "atoms": ["O* 0.00 0.00 0.00 → -0.18 1.25 0.85", "Si* 1.28 0.67 -0.70 → 0.96 0.72 -0.28", "Si* -1.74 0.41 2.43 → -1.31 0.58 1.98", "Ge* -0.54 -1.22 1.19 → -0.34 -1.36 1.01", "Si* -1.58 3.20 -0.50 → -1.65 3.22 -0.51", "Si* 1.14 3.20 2.28 → 1.19 3.22 2.32", "Ge* -0.17 1.99 -2.02 → -0.24 1.89 -1.97", "Ge 2.58 1.86 0.89 → 2.65 1.89 0.92", "Ge -2.97 1.80 0.90 → -3.04 1.83 0.89", "Ge -0.24 1.81 3.68 → -0.21 1.83 3.72", "Si -1.73 -2.46 -0.44 → -1.66 -2.46 -0.56"]}, "run_times": ["r²SCAN single point, in the DFT code, 2 runs (65 atoms): 26 to 32 s each on 16 vCPUs (AMD EPYC).", "HSE06 single point, in the DFT code, 2 runs (65 atoms): 171 to 230 s each on 16 vCPUs (AMD EPYC).", "RPA+ single point on r²SCAN's orbitals, in the DFT code, 2 runs (65 atoms): 946 to 1,030 s each on 32 vCPUs (AMD EPYC).", "RPA+ single point on HSE06's orbitals, in the DFT code, 2 runs (65 atoms): 1,191 to 1,239 s each on 32 vCPUs (AMD EPYC).", "CCSD(T) within RPA+ single point on HSE06's orbitals, in the DFT code, 3 runs (65 atoms): 2,179 to 2,530 s each on 32 vCPUs (AMD EPYC)."]}